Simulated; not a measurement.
{"material": "amorphous Al₄₂La₄₀Si₁₈ oxide", "family": "silicate, aluminate and oxynitride glasses", "design": {"Al": 42, "Mg": 0, "Sr": 0, "La": 40, "Y": 0, "Sc": 0, "Ta": 0, "Ti": 0, "nitrogen": 0}, "nominal_atomic_percent": {"Al": 16.22, "La": 15.44, "Si": 6.95, "O": 61.39}, "method": "One small cell of this glass, which a learned potential quenched from the melt. r²SCAN in the DFT code relaxed the atoms without spin, in a cell whose volume the potential had set, and HSE06 was run on the result. A gap lies between a cell's highest filled and lowest empty levels at Γ, so tail and defect states count. The formation energy is from the elements' crystals and O₂ and N₂ molecules, with no correction. The quench is many orders of magnitude faster than any real melt's, and the glass has no hydrogen or pores, so a deposited film may be denser or lighter. This composition may crystallise or unmix when it is really melted.", "check_against_measurements": "None of these values has been checked against measurements.", "atoms_in_the_cell": {"Al": 13, "La": 13, "O": 49, "Si": 5}, "shows_crystalline_order": false, "formation_energy_ev_per_atom": -3.351, "r2scan_gap_ev": 4.122, "hse06_gap_ev": 5.215, "relaxation": {"converged": true, "steps": 9, "energy_change_ev": -0.174, "largest_force_left_ev_per_angstrom": 0.03}, "structure_from_the_learned_potential": {"cubic_cell_side_angstrom": 10.453, "positions_angstrom": {"Al": [[2.287, 5.078, 2.24], [5.102, 4.362, 9.248], [8.645, 8.231, 6.216], [9.031, 3.673, 1.779], [1.987, 10.109, 5.038], [1.68, 7.764, 2.972], [3.546, 4.407, 4.314], [5.174, 0.346, 4.815], [3.36, 8.572, 7.08], [1.923, 6.539, 5.522], [0.897, 2.32, 3.469], [0.53, 6.754, 7.875], [5.766, 2.9, 6.111]], "La": [[2.905, 8.38, 10.397], [6.033, 5.983, 1.879], [6.472, 9.544, 2.032], [0.227, 9.932, 8.148], [5.512, 2.573, 2.14], [6.316, 7.671, 8.916], [8.76, 5.012, 4.598], [0.769, 1.937, 0.12], [8.125, 3.174, 8.494], [1.161, 3.537, 6.621], [4.333, 1.263, 8.684], [8.719, 1.152, 4.765], [10.14, 6.369, 0.58]], "O": [[10.136, 2.297, 7.848], [1.949, 6.688, 1.399], [6.48, 5.411, 9.609], [8.552, 9.711, 3.286], [2.107, 6.196, 3.75], [5.214, 7.807, 0.723], [3.646, 5.395, 9.433], [9.997, 2.285, 2.275], [6.924, 7.827, 6.437], [2.047, 0.183, 9.641], [9.228, 3.852, 0.04], [1.818, 4.234, 0.669], [7.43, 3.96, 2.489], [0.36, 5.778, 6.206], [4.341, 8.936, 8.499], [9.011, 7.486, 4.636], [2.537, 9.16, 2.216], [7.368, 9.302, 10.091], [4.078, 4.868, 2.583], [0.857, 0.906, 4.616], [6.352, 1.067, 3.746], [8.01, 7.434, 2.088], [4.889, 3.37, 4.676], [2.913, 5.011, 5.837], [5.709, 9.142, 4.484], [3.484, 0.263, 4.095], [2.023, 7.431, 7.159], [5.372, 3.493, 7.736], [6.136, 6.532, 4.208], [0.011, 8.018, 2.444], [7.233, 1.064, 1.015], [4.353, 7.598, 6.029], [4.97, 2.989, 10.337], [2.526, 10.103, 6.708], [0.97, 5.268, 8.834], [4.411, 0.41, 1.582], [2.427, 3.085, 8.825], [2.121, 3.623, 3.487], [7.529, 3.191, 5.999], [1.97, 1.34, 2.178], [9.092, 9.915, 6.313], [9.367, 0.543, 9.86], [1.692, 8.406, 4.685], [6.946, 1.192, 8.854], [10.17, 3.184, 4.754], [5.242, 1.172, 6.349], [9.845, 5.1, 2.478], [0.736, 7.863, 9.435], [9.396, 7.559, 7.643]], "Si": [[9.031, 8.186, 3.145], [7.752, 0.435, 10.055], [2.27, 4.544, 9.561], [3.073, 0.219, 2.458], [5.763, 7.697, 5.254]]}}, "structure_relaxed_by_dft": {"cubic_cell_side_angstrom": 10.453, "positions_angstrom": {"Al": [[2.181, 5.077, 2.261], [5.139, 4.41, 9.254], [8.621, 8.205, 6.224], [9.075, 3.662, 1.74], [1.995, 10.131, 5.051], [1.647, 7.777, 2.975], [3.583, 4.416, 4.285], [5.177, 0.369, 4.836], [3.331, 8.581, 7.086], [1.922, 6.516, 5.515], [0.893, 2.303, 3.452], [0.538, 6.716, 7.859], [5.77, 2.932, 6.107]], "La": [[2.87, 8.364, 10.392], [5.98, 6.013, 1.862], [6.478, 9.542, 2.089], [0.191, 9.923, 8.142], [5.563, 2.59, 2.162], [6.306, 7.733, 8.956], [8.795, 5.009, 4.548], [0.812, 1.932, 0.133], [8.197, 2.99, 8.477], [1.234, 3.472, 6.529], [4.363, 1.308, 8.728], [8.723, 1.175, 4.824], [10.105, 6.406, 0.56]], "O": [[10.139, 2.21, 7.662], [1.891, 6.691, 1.383], [6.441, 5.53, 9.677], [8.547, 9.718, 3.314], [1.976, 6.2, 3.746], [5.228, 7.849, 0.714], [3.649, 5.399, 9.424], [10.016, 2.258, 2.236], [6.908, 7.764, 6.458], [2.014, 0.148, 9.657], [9.233, 3.839, 0.002], [1.849, 4.198, 0.661], [7.495, 3.994, 2.484], [0.37, 5.708, 6.215], [4.302, 8.933, 8.516], [9.035, 7.487, 4.649], [2.582, 9.133, 2.219], [7.55, 9.239, 10.2], [4.015, 4.927, 2.575], [0.888, 0.972, 4.694], [6.36, 1.088, 3.767], [7.996, 7.406, 2.152], [4.926, 3.377, 4.639], [2.967, 5.048, 5.8], [5.756, 9.177, 4.537], [3.496, 0.258, 4.099], [1.998, 7.432, 7.136], [5.429, 3.524, 7.749], [6.073, 6.556, 4.202], [10.444, 8.059, 2.418], [7.214, 1.063, 1.019], [4.321, 7.649, 6.007], [5.012, 3.027, 10.338], [2.498, 10.112, 6.728], [0.982, 5.254, 8.842], [4.415, 0.434, 1.572], [2.434, 3.069, 8.818], [2.113, 3.606, 3.531], [7.538, 3.136, 5.992], [1.963, 1.303, 2.205], [9.038, 9.896, 6.348], [9.299, 0.735, 9.775], [1.673, 8.446, 4.676], [6.845, 1.027, 8.869], [10.129, 3.187, 4.696], [5.179, 1.224, 6.356], [9.978, 5.052, 2.432], [0.732, 7.867, 9.412], [9.399, 7.517, 7.63]], "Si": [[9.028, 8.197, 3.167], [7.736, 0.396, 10.085], [2.283, 4.532, 9.556], [3.096, 0.197, 2.458], [5.751, 7.712, 5.266]]}}, "run_times": ["a learned potential's quench at 7 K/ps in LAMMPS, 4 melts to a run, 4 runs (399 to 401 atoms): 3,274 to 3,332 s each on 4 vCPUs (AMD EPYC).", "a learned potential's quench of 6 small cells in LAMMPS (80 atoms): 179 s on 4 vCPUs (AMD EPYC).", "r²SCAN relaxation, 6 runs (78 to 80 atoms): 21 to 106 s each on 16 vCPUs (AMD EPYC, Intel Xeon).", "r²SCAN single point, 6 runs (78 to 80 atoms): 8 to 23 s each on 16 vCPUs (Intel Xeon).", "HSE06 single point, 6 runs (78 to 80 atoms): 14 to 28 s each on 16 vCPUs (AMD EPYC, Intel Xeon)."]}